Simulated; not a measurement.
{"property": "nucleation of a metal on a surface: a small cluster, flat against heaped", "metal": "Zn", "atoms": 4, "substrate": "Ir(111)", "series": ["Zn clusters on Ir(111), by the number of atoms", "Clusters of 4 atoms on Ir(111), by the metal", "Clusters of 4 Zn atoms, by the substrate"], "slab": "The slab was cut from the bulk crystal, and its lowest 32 atoms are held. Its cell has 64 atoms.", "method": "Plane-wave PAW DFT, with a dipole correction, a 3×3 k-mesh and 0.15 eV of Gaussian smearing, from which the energies are extrapolated to none. r²SCAN+rVV10 (cutoff 570 eV) chose the structures. RPBE (420 eV) and PBEsol (420 eV) relaxed those again wherever they give a value, with no wider search. Each of these has its own lattice constant. In the DFT code each final energy had a search for lower electronic states with collinear spins, which doesn't try every magnetic order. There is no spin–orbit, zero-point or thermal term, and no vibrations were calculated. The free atom is in each method's lowest state, which needn't be the real atom's.", "search": "The learned potentials PET-MAD-S v1.6.0 and PET-OMat-S v1.0.0 (with D3) relaxed 200 random, grown and altered starts, and any that split or came within 4.3 Å of its periodic image was dropped. r²SCAN+rVV10 at 450 eV on a 2×2 k-mesh shifted off Γ began to relax 17 of their low structures, and went on with 7, of which 4 had the full settings. A potential also chose some of the relaxations' steps, but every structure here ends on DFT's own forces (at most 0.06 eV/Å, or 0.08 in the other relaxed methods).", "definitions": "A cluster is heaped if an atom sits on top of others, or stands over 1.2 Å above one and clearly further from the slab, so an upright one counts. Any other is called flat, and can be tilted, puckered or even three-dimensional. Either may be a saddle. One under which a bond of the slab has parted counts apart, as reacted. Reactions, alloying and defects weren't searched for. But for their difference, the energies are of the lower of flat and heaped, and a positive binding is a gain.", "known_errors": "This method missed our own marks against measurements. In r²SCAN+rVV10, dimers' binding on metals had a median error of 47% (0.09 eV; always guessing the measured median gives 34%), too strong in 6 of 14, with the right sign in 10 of 11 changes over 0.1 eV. Lone atoms' binding, nearly all on metals, had a median error of 26% (0.53 eV; always guessing the measured median gives 15%), too strong in 21 of 26, with the right sign in 48 of 62 changes over 0.1 eV. Whether the flat cluster of six is the lower gave the observed wetting in 50 of 59 pairs, and wrongly said 'wets' in 9 and 'does not wet' in 0, while guessing that metals alone are wetted gets 50. No nitride, silica or passivated face was among these. A search of twice the effort from another seed, on 25 random pairs of this sort, ended over 0.1 eV lower for 8 of 129 structures and as much higher for 1 (by at most 1.2 eV, or 11% of that one's binding against free atoms). It found 6 forms that the first hadn't, and missed 3. With a denser mesh (and a metal one layer thicker) or a wider sheet, the binding per atom of 12 clusters of four against free atoms moved by at most 0.09 eV (2%). Heaped less flat moved by at most 0.11 eV (10% of its mean size), but for one case whose new search missed the lowest heap, by 2.0 eV.", "doubts": ["Some of these results are doubtful; see the notes after them."], "energies_eV": {"heaped less flat, for the whole cluster (positive if flat is lower)": {"r²SCAN+rVV10": 1.11, "RPBE": 0.74, "PBEsol": 0.99}, "binding per atom, against lone adatoms": {"r²SCAN+rVV10": 0.12, "RPBE": 0.05, "PBEsol": 0.1}, "binding of the last atom, against a lone adatom": {"r²SCAN+rVV10": 0.09, "RPBE": 0.02, "PBEsol": 0.07}, "energy per atom over the bulk metal": {"r²SCAN+rVV10": -0.51, "RPBE": -0.49, "PBEsol": -0.45}, "binding per atom, against free atoms": {"r²SCAN+rVV10": 2.19, "RPBE": 1.23, "PBEsol": 2.04}, "binding against two clusters, of 2 and 2 atoms": {"r²SCAN+rVV10": 0.4, "RPBE": 0.24, "PBEsol": 0.36}}, "agreement_on_the_sign": {"heaped less flat, for the whole cluster (positive if flat is lower)": "all 3 methods agree", "binding per atom, against lone adatoms": "all 3 methods agree"}, "structures_in_r²SCAN+rVV10": {"surface_cell_ang": [[10.84, 0.0], [5.42, 9.39]], "flat": {"shape": "planar", "raised_atoms": 0, "distances_between_neighbours_ang": [2.61, 2.64, 2.65, 2.66], "each_atom's_nearest_in_the_slab_ang": ["Ir 2.59, Ir 2.60, Ir 2.62", "Ir 2.50, Ir 2.56, Ir 2.58", "Ir 2.54, Ir 2.56, Ir 2.60", "Ir 2.55, Ir 2.56, Ir 2.60"], "heights_over_the_clean_slab's_highest_atom_but_H_ang": [2.09, 2.01, 2.04, 2.04], "largest_move_of_a_slab_atom_but_H_ang": 0.08, "bader_charge_e": 1.33, "atoms'_Hirshfeld_moments_muB": [0.0, 0.0, 0.0, 0.0], "moment_of_the_cell_muB": 0.0, "work_function_eV": 4.55, "binding_within_the_cluster_lifted_off_and_frozen_eV": 0.66, "binding_of_that_frozen_cluster_to_the_slab_eV": 8.11, "distance_to_its_periodic_image_ang": 5.5, "atoms_from_its_middle_ang": ["Zn 0.33 -0.57 0.04", "Zn 2.99 -0.59 -0.04", "Zn -2.31 -0.55 0.00", "Zn -1.01 1.71 0.00"], "nearest_slab_atoms_ang": ["Ir 1.67 -1.40 -2.01", "Ir -1.02 -1.42 -2.01", "Ir 0.37 1.04 -2.03", "Ir -2.44 1.03 -2.02", "Ir 4.43 -1.36 -2.01", "Ir 3.07 1.04 -2.02", "Ir -1.02 3.37 -2.00", "Ir -3.75 -1.36 -2.01"]}, "heaped": {"shape": "three-dimensional", "raised_atoms": 1, "distances_between_neighbours_ang": [2.46, 2.46, 2.46, 2.99, 3.0, 3.0], "each_atom's_nearest_in_the_slab_ang": ["Ir 2.49, Ir 2.61, Ir 2.61", "Ir 2.49, Ir 2.60, Ir 2.61", "Ir 2.49, Ir 2.61, Ir 2.61", "Ir 4.08"], "heights_over_the_clean_slab's_highest_atom_but_H_ang": [2.04, 2.04, 2.04, 3.79], "largest_move_of_a_slab_atom_but_H_ang": 0.07, "bader_charge_e": 1.08, "atoms'_Hirshfeld_moments_muB": [0.0, 0.0, 0.0, 0.0], "moment_of_the_cell_muB": 0.0, "work_function_eV": 4.44, "binding_within_the_cluster_lifted_off_and_frozen_eV": 1.1, "binding_of_that_frozen_cluster_to_the_slab_eV": 6.56, "distance_to_its_periodic_image_ang": 7.8, "atoms_from_its_middle_ang": ["Zn 1.50 0.87 -0.44", "Zn -1.50 0.87 -0.44", "Zn 0.00 -1.73 -0.44", "Zn 0.00 0.00 1.31"], "nearest_slab_atoms_ang": ["Ir 0.00 -3.19 -2.46", "Ir 2.76 1.59 -2.46", "Ir -2.77 1.59 -2.46", "Ir 0.00 1.62 -2.43", "Ir 1.40 -0.81 -2.43", "Ir -1.40 -0.81 -2.43"]}}, "lone_adatom": {"binding_against_the_free_atom_eV": {"r²SCAN+rVV10": 2.07, "RPBE": 1.17, "PBEsol": 1.94}, "in_r²SCAN+rVV10": {"each_atom's_nearest_in_the_slab_ang": ["Ir 2.52, Ir 2.52, Ir 2.52"], "heights_over_the_clean_slab's_highest_atom_but_H_ang": [1.94], "largest_move_of_a_slab_atom_but_H_ang": 0.07, "bader_charge_e": 0.46, "atoms'_Hirshfeld_moments_muB": [0.0], "moment_of_the_cell_muB": 0.0, "work_function_eV": 5.01}}, "free_atom's_unpaired_electrons": {"r²SCAN+rVV10": 0.0, "RPBE": 0.0, "PBEsol": 0.0}, "bulk_metal_cohesive_energy_eV": {"r²SCAN+rVV10": 1.69, "RPBE": 0.74, "PBEsol": 1.58}, "clean_slab_in_r²SCAN+rVV10": {"work_function_eV": 5.57}, "other_runs": "Those of the lone adatom, the clean slab and the other references are in this pair's record of two atoms, and each smaller cluster's in its own.", "notes_on_the_results": {"doubts": ["With 4 Zn a learned potential gave a lower structure that came too near its periodic image, such as an endless chain, so a larger cell may hold a lower and longer shape."]}, "run_times": ["search for a cluster's structures on the learned potential PET-MAD-S v1.6.0 (68 atoms): 276 s on 8 vCPUs (Intel Xeon).", "search for a cluster's structures on the learned potential PET-OMat-S v1.0.0 (68 atoms): 145 s on 8 vCPUs (Intel Xeon).", "r²SCAN+rVV10 points of a first look at a cluster (first steps chosen on PET-MAD-S v1.6.0, corrected to them), in the DFT code, 8 runs (68 atoms): 17 to 31 s each on one H100.", "r²SCAN+rVV10 points of a first look at a cluster (first steps chosen on PET-OMat-S v1.0.0, corrected to them), in the DFT code, 9 runs (68 atoms): 16 to 22 s each on one H100.", "r²SCAN+rVV10 points that relax a cluster, with the search for lower states (first steps chosen on PET-OMat-S v1.0.0, corrected to them), in the DFT code, 2 runs (68 atoms): 45 to 47 s each on one H100.", "r²SCAN+rVV10 points that relax a cluster, with the search for lower states (first steps chosen on PET-MAD-S v1.6.0, corrected to them), in the DFT code, 2 runs (68 atoms): 47 to 53 s each on one H100.", "RPBE points that relax a cluster, with the search for lower states (first steps chosen on PET-OMat-S v1.0.0, corrected to them), in the DFT code (68 atoms): 26 s on one H100.", "PBEsol points that relax a cluster, with the search for lower states (first steps chosen on PET-OMat-S v1.0.0, corrected to them), in the DFT code (68 atoms): 24 s on one H100.", "r²SCAN+rVV10 single points of a cluster lifted off its slab, with the search for lower states, in the DFT code, 2 runs (4 atoms): 9 to 11 s each on one H100.", "RPBE points that relax a cluster, with the search for lower states (first steps chosen on PET-MAD-S v1.6.0, corrected to them), in the DFT code (68 atoms): 28 s on one H100.", "PBEsol points that relax a cluster, with the search for lower states (first steps chosen on PET-MAD-S v1.6.0, corrected to them), in the DFT code (68 atoms): 26 s on one H100."]}